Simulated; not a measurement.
{"formula": "Cu2CrS4", "space_group": "I-42m", "property": "phonon spectrum", "method": {"name": "harmonic phonons by finite displacements in r²SCAN+rVV10", "program": "The DFT code for the forces and phonopy 4.13 for the interpolation, with our own scripts for the force constants and sums", "known_error": "In our tests of r²SCAN on insulators without moments, the highest optical frequency at Γ, without any longitudinal shift, was typically 1.3% from the measured one (91 crystals) and the entropy at 298 K 1.2% (62), with nine in ten within about 6 and 4%, but one soft polar mode was 30% too low."}, "notes": ["The force constants are from frozen waves at 4 distinct wavevectors, on a superlattice that is at least 10 Å across.", "The LO–TO splitting is from Born charges and ε∞ found by perturbation theory with r²SCAN.", "The optical frequencies at Γ are without the shift of the longitudinal modes.", "The sums over the modes are given whether or not the crystal survives to each temperature, and leave out anharmonicity and thermal expansion.", "An instability between the calculated wavevectors could be missed, as could a weak one to a uniform strain.", "The Debye temperature is that of a Debye spectrum with the same mean frequency, and can lie far from the usual one, which rests on the sound waves.", "The dispersion's lines are in the reciprocal axes of the conventional cell, and run from Γ up to the wave that doubles the primitive cell. A point with * is interpolated, which is least sure for the lowest branches, and can make a real mode imaginary. At ζ = 0 the longitudinal modes have their shift for that direction.", "Wavevectors q are in the reciprocal axes of the conventional cell.", "The remaining notes are on the crystal's structure and ground state.", "r²SCAN+rVV10 puts Cu's and Ag's filled d levels too high, so such a compound's gap is typically 0.6 to 1.1 eV too narrow, and can close."], "caution": "Some of these results are doubtful; see the notes after them.", "values": {"has_imaginary_modes": false, "highest_frequency_cm-1": 489, "optical_frequencies_at_gamma_cm-1": [99, 103, 103, 162, 213, 213, 243, 246, 248, 248, 298, 319, 319, 331, 427, 477, 477, 478], "highest_longitudinal_frequency_at_gamma_cm-1": 487, "frequencies_at_zone_boundary_cm-1": {"q = (0, 0, 1)": [40, 40, 63, 97, 104, 104, 171, 212, 212, 242, 244, 250, 250, 294, 319, 319, 333, 423, 484, 484, 484], "q = (1/2, 0, 1/2)": [44, 62, 71, 92, 99, 163, 169, 174, 211, 239, 242, 253, 263, 291, 320, 322, 328, 425, 480, 483, 484], "q = (1/2, 1/2, 0)": [52, 63, 74, 95, 158, 159, 168, 170, 175, 236, 245, 267, 271, 284, 311, 328, 333, 426, 482, 485, 489]}, "dispersion_cm-1": {"(ζ, 0, 0)": {"ζ = 0": [0, 0, 0, 99, 103, 103, 162, 213, 213, 243, 246, 248, 249, 298, 319, 321, 331, 427, 477, 478, 487], "ζ = 1/4*": [31, 38, 79, 82, 101, 116, 165, 205, 212, 240, 241, 253, 256, 295, 320, 321, 329, 427, 479, 480, 485], "ζ = 1/2*": [44, 63, 71, 94, 97, 163, 168, 174, 211, 240, 242, 253, 263, 291, 321, 321, 328, 425, 481, 483, 483], "ζ = 3/4*": [53, 56, 82, 85, 101, 118, 171, 204, 212, 239, 241, 252, 258, 292, 320, 321, 330, 423, 482, 484, 485], "ζ = 1": [40, 40, 63, 97, 104, 104, 171, 212, 212, 242, 244, 250, 250, 294, 319, 319, 333, 423, 484, 484, 484]}, "(ζ, ζ, 0)": {"ζ = 0": [0, 0, 0, 99, 103, 103, 162, 213, 213, 243, 246, 248, 249, 298, 319, 321, 331, 427, 477, 478, 487], "ζ = 1/8*": [24, 41, 54, 90, 104, 105, 164, 211, 212, 240, 243, 250, 255, 296, 319, 322, 330, 427, 478, 479, 486], "ζ = 1/4*": [46, 67, 77, 96, 107, 111, 169, 202, 203, 237, 242, 256, 262, 292, 316, 325, 330, 427, 480, 480, 486], "ζ = 3/8*": [61, 65, 67, 98, 135, 138, 173, 186, 187, 237, 244, 263, 268, 287, 313, 327, 332, 426, 481, 483, 488], "ζ = 1/2": [52, 63, 74, 95, 158, 159, 168, 170, 175, 236, 245, 267, 271, 284, 311, 328, 333, 426, 482, 485, 489]}, "(0, 0, ζ)": {"ζ = 0": [0, 0, 0, 99, 103, 103, 162, 213, 213, 243, 246, 248, 248, 298, 319, 319, 331, 427, 477, 477, 485], "ζ = 1/4*": [15, 15, 24, 98, 103, 103, 164, 213, 213, 243, 245, 248, 248, 298, 319, 319, 331, 426, 478, 478, 485], "ζ = 1/2*": [28, 28, 45, 98, 103, 103, 167, 213, 213, 243, 245, 249, 249, 296, 319, 319, 332, 425, 480, 480, 485], "ζ = 3/4*": [37, 37, 58, 97, 104, 104, 170, 212, 212, 242, 245, 250, 250, 294, 319, 319, 333, 423, 483, 483, 485], "ζ = 1": [40, 40, 63, 97, 104, 104, 171, 212, 212, 242, 244, 250, 250, 294, 319, 319, 333, 423, 484, 484, 484]}}, "density_of_states": {"bin_width_cm-1": 25, "percent_of_modes": [0, 3, 9, 8, 5, 2, 7, 4, 5, 10, 9, 5, 8, 7, 0, 0, 1, 4, 0, 14]}, "mean_frequency_cm-1": 248, "mean_frequency_by_element_cm-1": {"Cu": 157, "Cr": 333, "S": 273}, "debye_temperature_of_the_mean_frequency_K": 477, "widest_gap_cm-1": 90, "branch_groups": [{"branches": 9, "range_cm-1": [0, 213], "kinetic_energy_percent": {"Cu": 50, "S": 39, "Cr": 11}}, {"branches": 4, "range_cm-1": [236, 271], "kinetic_energy_percent": {"S": 66, "Cu": 25}}, {"branches": 1, "range_cm-1": [284, 298], "kinetic_energy_percent": {"S": 77, "Cu": 23}}, {"branches": 3, "range_cm-1": [311, 333], "kinetic_energy_percent": {"S": 88}}, {"branches": 1, "range_cm-1": [423, 427], "kinetic_energy_percent": {"S": 99}}, {"branches": 3, "range_cm-1": [477, 489], "kinetic_energy_percent": {"Cr": 51, "S": 47}}], "zero_point_energy_meV_per_atom": 46.2, "vibrational_free_energy_meV_per_atom": {"50 K": 46, "100 K": 43, "200 K": 28, "298 K": 5, "600 K": -108, "1000 K": -315}, "vibrational_entropy_J_per_K_mol_atoms": {"50 K": 3.0, "100 K": 8.5, "200 K": 19.0, "298 K": 27.1, "600 K": 43.2, "1000 K": 55.7}, "isochoric_heat_capacity_J_per_K_mol_atoms": {"50 K": 5.1, "100 K": 11.3, "200 K": 18.7, "298 K": 21.6, "600 K": 24.0, "1000 K": 24.6}, "isochoric_specific_heat_at_298_K_J_per_g_K": 0.493, "mean_on_site_force_constant_N_per_m": {"Cu": 122, "Cr": 422, "S": 170}, "rms_displacement_along_one_axis_at_298_K_Å": {"Cu": 0.12, "Cr": 0.089, "S": 0.113}, "rms_displacement_along_one_axis_at_0_K_Å": {"Cu": 0.049, "Cr": 0.04, "S": 0.053}, "rms_displacement_by_axis_at_298_K_Å": {"Cu": {"c": 0.146, "perpendicular to c": 0.104}, "Cr": {"c": 0.106, "perpendicular to c": 0.08}, "S": {"c": 0.126, "perpendicular to c": 0.106}}}, "structure": {"cell": {"a": 5.217, "c": 9.947}, "sites": [["Cu", "4c", 0, 0.5, 0], ["Cr", "2a", 0, 0, 0], ["S", "8i", 0.2299, 0.2299, 0.1286]], "relaxed_in": "r²SCAN+rVV10", "starting_structure": "a guess, made by putting other elements into another crystal's structure, and relaxing or resizing it with learned potentials"}, "ground_state": {"method": "r²SCAN+rVV10", "program": "dft", "energy_above_hull_meV_per_atom": 146, "magnetic_order": "none"}, "notes_on_the_results": {"notes": ["The zone's boundary is listed only where a wave doubles the cell. The softest mode there has 45% of its kinetic energy on Cu, 39% on S and 16% on Cr, and moves the atoms mostly perpendicular to c.", "The displacements are rough, since they rest on long waves that slide layers, chains or molecules past one another."]}, "run_times": {"this_property": ["r²SCAN+rVV10 single point (7 atoms, 8×8×8 k-mesh): 36 s on 4 vCPUs (Intel Xeon).", "r²SCAN+rVV10 single point, 30 runs: from 12 s (7 atoms, 8×8×8 k-mesh) to 35 s (14 atoms, 256 k-points) on 16 vCPUs (AMD EPYC), summing to 12 min.", "r²SCAN DFPT permittivity and Born charges with their ground state (7 atoms, 288 k-points, further k-points of its own for the field's response): 15 s on 16 vCPUs (AMD EPYC).", "phonopy, phonon spectrum and thermal properties from given force constants (7 atoms): 2 s on 4 vCPUs (AMD EPYC).", "phonopy, phonon density of states from given force constants (7 atoms): 2 s on 4 vCPUs (AMD EPYC).", "phonopy, phonon dispersion from given force constants (7 atoms): 1 s on 4 vCPUs (AMD EPYC).", "Together these used 3.2 vCPU-hours."]}}